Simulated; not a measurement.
{"formula": "Ra2OsO5(OH)", "space_group": "Cm", "property": "magnetic ground state among collinear orders", "method": {"name": "r²SCAN", "program": "dft", "known_error": "On insulators without a U in our tests, it told rightly whether a magnet has a net moment or is an antiferromagnet in 124 of 135, missed measured ordered moments by 0.4 μB on average, and gave an order to 9 of 22 that really have none."}, "notes": ["The moments are spins alone, and a site's is that within a sphere whose radius is about 0.4 of its atom's shortest bond. That holds only a third to three quarters of a 4d or 5d ion's spin.", "A label such as O4 counts that element's sites, in the structure's order.", "The values with spin–orbit coupling rest on a further run, with no atom moved and the spins started along c. All the others leave it out.", "Nearly all the compounds of Ra from which the hull is built are copies of like elements' compounds, so a missing competing phase is likelier than usual.", "The magnetic orders were compared without spin–orbit coupling, which is strong on Os, and can change which is lowest."], "caution": "Some of these results are doubtful; see the notes after them.", "structure": {"cell": {"a": 8.192, "b": 9.224, "c": 5.617, "beta": 133.07}, "sites": [["Ra", "4b", 0, 0.2374, 0], ["Os", "2a", 0.5005, 0, 0.5011], ["O", "2a", 0.1921, 0, 0.4102], ["O", "2a", 0.2818, 0, 0.0585], ["O", "2a", 0.6238, 0, 0.9148], ["O", "2a", 0.7449, 0, 0.5556], ["O", "4b", 0.4959, 0.2068, 0.4991], ["H", "2a", 0.1996, 0, 0.5897]], "relaxed_in": "r²SCAN", "starting_structure": "a guess, made by putting other elements into another crystal's structure, with its cell estimated from like compounds, by learned potentials and a fit to DFT's volumes"}, "values": {"magnetic_order": "antiferromagnetic", "kind_of_order_is_decided_in_this_method": true, "net_moment_μB_per_formula_unit": 0.0, "site_moments_μB": {"Os": [0.35, -0.35], "O4": [0.1, -0.1], "O5": [0.11, -0.11]}, "with_spin_orbit": {"sizes_of_spin_moments_μB": {"Os": 0.32}}, "without_it_on_the_same_k_points": {"sizes_of_spin_moments_μB": {"Os": 0.35}}, "list_of_orders": [{"order": "the ground state's order (spins opposed in all of the Os–Os pairs at 5.62 Å, all at 5.98 Å and half at 6.17 Å)", "energy_meV_per_magnetic_atom": -9.0}, {"order": "spins opposed in none of the Os–Os pairs at 5.62 Å, all at 5.98 Å and half at 6.17 Å", "energy_meV_per_magnetic_atom": -7.5}, {"order": "spins opposed in none of the Os–Os pairs at 5.62 Å, none at 5.98 Å and all at 6.17 Å", "energy_meV_per_magnetic_atom": -4.2}, {"order": "spins opposed in all of the Os–Os pairs at 5.62 Å, none at 5.98 Å and half at 6.17 Å", "energy_meV_per_magnetic_atom": -2.9}, {"order": "parallel spins", "energy_meV_per_magnetic_atom": 0}]}, "ground_state": {"method": "r²SCAN", "program": "dft", "energy_above_hull_meV_per_atom": 0}, "notes_on_the_results": {"notes": ["By their coarse meshes of k-points, the list's energies can be several meV off.", "Spins are opposed in all of the Os–Os pairs at 5.62 Å and in all at 5.98 Å. The spins form alternating (001) layers, 4.1 Å apart.", "This is the lowest state found from seven collinear starts. The list's distances and energies, per Os, are from rougher runs with fewer k-points, on the structure relaxed from parallel spins. With the full k-points, and relaxed only where that promised a gain, this state lies 9.0 meV per Os below parallel spins. Relaxing this order promised next to no gain, so its structure is the one to which the parallel start relaxed. The list leaves out the state without moments, which lies at +180.", "Without a U, the gap in r²SCAN of a compound with moments on an open d shell can be several times too narrow."]}}